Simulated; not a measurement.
{"reaction": "B(CH3)3 + SiH3N(CH3)2 → B(CH3)2(N(CH3)2) + SiH3CH3", "what": "Exchange of ligands in the gas: CH3 on B changes places with N(CH3)2 on the Si of SiH3N(CH3)2.", "about": "One reaction of two uncharged molecules in the gas. The first is a precursor for atomic layer or chemical vapour deposition, a fragment of one or the product of its earlier exchanges, and the other a co-reactant, etchant, by-product or radical that it may meet. Such reactions run where doses overlap, and are only analogues of those on a surface. The reaction was listed by rule, so the same pair may react faster in another way, and its molecules may never have been made. Each is taken as a monomer, though some, such as BH3 and many of Al's, dimerise. Formulas show which atoms are joined, and no multiple bonds.", "method": {"program": "PySCF 2.15.1, in Gaussian basis sets with density fitting. Elements beyond Kr have scalar-relativistic core potentials, and lighter ones no relativity.", "search": "The learned potential OrbMol-v2 searched each molecule's shapes, conformers and spins. It sought the path from random guesses with the bonds half made, and by drawing the free molecules together, and followed each saddle down on both sides. Isomers of one complex are taken to interconvert freely.", "structures": "The lowest few forms of each molecule and the lowest path's saddles were relaxed in ωB97X-D3(BJ), in def2-TZVP with def2-SVP on C and H. So were that path's intermediates, and the reactants' complex and the deepest one where the potential binds them by over 34 kJ/mol, in one whole spin. That functional also gave the harmonic vibrations (by finite differences), the dipoles, the Mayer bond orders and the Hirshfeld charges, whose free atoms are spherical, spin-restricted Hartree–Fock ones.", "energies": "Single points on those structures in def2-TZVPD, with no counterpoise correction. ωB97M-V is the main method, and each molecule has the spin that is lowest in it. Open shells are unrestricted, and so is a singlet saddle, pair's complex or molecule with a partly filled d shell, where ωB97X-D3(BJ) finds that lower. Those states were tested for stability only in that functional, from which the others start. The d⁰ molecules of Cr, Ru and Os were tested too, unless a doubt says otherwise, but are taken as open shells only where all four functionals prefer that by 8 kJ/mol or more, since exact exchange favours it. Other singlet molecules are restricted and untested. r²SCAN has no exact exchange, and usually puts barriers too low. Spin–orbit coupling is left out, but for the levels of free O, OH and halogen atoms, which are from separate first-order PBE0 runs in our DFT code.", "CCSD(T)": "On restricted Hartree–Fock orbitals with a frozen core, in def2-TZVPP, plus MP2's change on going to def2-QZVPP. It isn't extrapolated to a complete basis. Transition metals' outer s and p shells, and the d shells of Ga to Br and In to I, are correlated in these valence bases with no counterpoise correction, which overbinds their saddles and complexes (by up to 26 kJ/mol, or 39%, in a few tests in MP2).", "thermal_terms": "Ideal gases at 1 bar, of rigid rotors with unscaled harmonic vibrations, each in one conformer. The entropy of modes under about 100 cm⁻¹ is damped by Grimme's formula. All the methods share these terms.", "rates": "Transition-state theory from the free reactants over each saddle, with Eckart's tunnelling. That is in series with their meeting, as hard spheres 5 Å across, and with the products' parting, by detailed balance with such a meeting (or for a single product, with its falling apart at kT/h). They're forward rates, in the limit of high pressure, with any complex in a steady state. An error of 10 kJ/mol changes one eightfold at 300 °C. The shared entropies' error can be tenfold too, and isn't in the spread."}, "known_errors": ["Against measurements on small molecules, ωB97M-V missed three of our five marks. Its reaction enthalpies are off by 7 kJ/mol on average (8%) in 27 cases with no transition metal, which passed, and by 20 (24%) in 14 with one, which missed. Its 16 rates of abstraction are off threefold on average, which passed. Its 12 other rates are off twentyfold, and their changes between like cases by 106%, which missed. The worst are its only two of transition metals: Ti(NMe2)4 with NH3 is ten million times too slow, for no known reason, and Fe(CO)4 with H2, which changes spin, 20,000 times too fast. Its 20 activation energies are off by 7 kJ/mol (42%), which missed. In that order CCSD(T), which lacks that Ti case, is off by 6%, 16%, elevenfold, eightfold and 21%. Four more cases have no calculated rate. Nearly all the rates are of silanes and germanes, and none is of Mo, W, Ru, Rh or Ir, nor of an exchange between centres, a silylation, an addition to an oxo or a transfer of O.", "In 47 random cases with a rate, most of them small, a separate search from other random starts gave one over ten times higher in 1 (2%), by 300,000 times, and over ten times lower in 2.", "DFT refines only the potential's lowest saddle for a stage, unless that fails. "], "molecules": {"B(CH3)3": {"spin": "singlet", "reacting_bonds": ["B–C 1.58 Å, order 1.19"], "charges_e": ["B +0.20"], "dipole_D": 0.02, "symmetry_number": 6}, "SiH3N(CH3)2": {"spin": "singlet", "reacting_bonds": ["Si–N 1.72 Å, order 1.11"], "charges_e": ["Si +0.34"], "dipole_D": 1.06, "symmetry_number": 1}, "B(CH3)2(N(CH3)2)": {"spin": "singlet", "reacting_bonds": ["B–N 1.41 Å, order 1.37"], "charges_e": ["B +0.17"], "dipole_D": 1.2, "symmetry_number": 1}, "SiH3CH3": {"spin": "singlet", "reacting_bonds": ["Si–C 1.87 Å, order 1.10"], "charges_e": ["Si +0.31"], "dipole_D": 0.83, "symmetry_number": 3}}, "reaction_enthalpy_at_298_K_kJ_mol": {"ωB97M-V": -79.6, "PW6B95-D3(BJ)": -82.9, "PBE0-D3(BJ)": -81.4, "r²SCAN-D4": -80.0, "CCSD(T)": -83.4, "range": "3.8 kJ/mol, 5% of their mean size", "signs": "agree"}, "of_which_zero_point_kJ_mol": 5.9, "reaction_entropy_at_298_K_J_mol_K": -19.4, "ωB97M-V_reaction_free_energy_at_1_bar_kJ_mol": {"100 °C": -72.8, "200 °C": -71.6, "300 °C": -70.4, "400 °C": -69.3}, "paths": [{"whole_spin": "singlet", "tries": 128, "path": "The lowest found. A lower one may exist.", "stages": [{"imaginary_mode_cm-1": "388i", "enthalpy_over_the_free_reactants_at_298_K_kJ_mol": {"ωB97M-V": 80.9, "PW6B95-D3(BJ)": 80.5, "PBE0-D3(BJ)": 75.3, "r²SCAN-D4": 82.1, "CCSD(T)": 82.0, "range": "6.8 kJ/mol, 8% of their mean size", "signs": "agree"}, "of_which_zero_point_kJ_mol": 16.9, "entropy_at_298_K_J_mol_K": -224.1, "parting": ["B–C 1.92 Å, order 0.64", "Si–N 1.96 Å, order 0.58"], "forming": ["B–N 1.57 Å, order 0.79", "Si–C 2.11 Å, order 0.65"], "other_bonds_between_the_two": ["B–Si 2.49 Å, order 0.17"], "charge_on_the_first_reactants_atoms_e": -0.08, "structure_Å": "C 0.00 0.00 0.00; H -0.64 0.74 0.50; H 0.89 -0.15 0.64; H -0.56 -0.95 0.01; B 0.31 0.42 -1.52; C 1.51 1.92 -1.53; H 1.16 2.85 -2.00; H 2.59 2.00 -1.32; H 1.08 1.92 -0.52; C -0.98 0.97 -2.31; H -1.79 0.22 -2.27; H -1.37 1.86 -1.81; H -0.82 1.23 -3.37; C 0.43 -1.59 -3.12; H -0.14 -2.27 -2.46; H 1.12 -2.18 -3.73; H -0.26 -1.07 -3.79; N 1.18 -0.62 -2.32; C 2.17 -1.31 -1.49; H 2.88 -1.86 -2.13; H 1.68 -2.02 -0.80; H 2.74 -0.59 -0.89; Si 2.01 0.87 -3.29; H 2.43 2.25 -3.75; H 3.35 0.22 -3.24; H 1.19 0.51 -4.49"}], "lowest_complexes_found": [{"what": "the reactants' complex", "enthalpy_over_the_free_reactants_at_298_K_kJ_mol": {"ωB97M-V": -45.9, "PW6B95-D3(BJ)": -40.0, "PBE0-D3(BJ)": -42.1, "r²SCAN-D4": -38.8, "range": "7.1 kJ/mol, 17% of their mean size", "signs": "agree"}, "entropy_at_298_K_J_mol_K": -217.5, "parting": ["B–C 1.63 Å, order 1.18", "Si–N 1.80 Å, order 0.88"], "forming": ["B–N 1.74 Å, order 0.57", "Si–C 3.03 Å, order 0.04"], "charge_on_the_first_reactants_atoms_e": -0.35}]}], "rates": {"°C": [100, 200, 300, 400], "log10_rate_constant_cm3_per_molecule_and_s": {"ωB97M-V": [-29.3, -26.6, -24.8, -23.5], "PW6B95-D3(BJ)": [-29.2, -26.6, -24.8, -23.5], "PBE0-D3(BJ)": [-28.5, -26.0, -24.3, -23.1], "r²SCAN-D4": [-29.5, -26.7, -24.9, -23.6], "CCSD(T)": [-29.4, -26.7, -24.9, -23.6], "range": [1.0, 0.7, 0.6, 0.5]}, "ωB97M-V_log10_chance_per_collision": [-19.9, -17.3, -15.5, -14.2], "ωB97M-V_limited_at_300_°C_by": "a saddle", "ωB97M-V_tunnelling_factor_at_the_highest_saddle": [1.1, 1.1, 1.0, 1.0]}, "run_times": ["search over shapes, conformers and spins, with the learned potential OrbMol-v2, 4 runs (8 to 18 atoms): 14 to 46 s each on 4 vCPUs (AMD EPYC, Intel Xeon).", "ωB97X-D3(BJ) relaxations and vibrations, and single points in four functionals, in PySCF, 3 runs (8 to 13 atoms): 72 to 245 s each on 4 vCPUs (AMD EPYC).", "ωB97X-D3(BJ) relaxations and vibrations, and single points in four functionals, in PySCF (18 atoms): 492 s on 8 vCPUs (Intel Xeon).", "search for a reaction's path, with the learned potential OrbMol-v2, 2 runs (26 atoms): 683 to 840 s each on 16 vCPUs (AMD EPYC, Intel Xeon).", "ωB97X-D3(BJ) saddle search and vibrations, and single points in four functionals, in PySCF (26 atoms): 1,972 s on 8 vCPUs (AMD EPYC).", "ωB97X-D3(BJ) relaxation of a complex, its vibrations, and single points in four functionals, in PySCF (26 atoms): 1,834 s on 8 vCPUs (AMD EPYC).", "CCSD(T) in a triple-zeta basis, and MP2 in that and a quadruple-zeta one, in PySCF (26 atoms): 8,236 s on 32 vCPUs (AMD EPYC).", "CCSD(T) in a triple-zeta basis, and MP2 in that and a quadruple-zeta one, in PySCF, 2 runs (13 atoms): 343 to 349 s each on 8 vCPUs (AMD EPYC).", "CCSD(T) in a triple-zeta basis, and MP2 in that and a quadruple-zeta one, in PySCF (18 atoms): 1,765 s on 16 vCPUs (Intel Xeon).", "CCSD(T) in a triple-zeta basis, and MP2 in that and a quadruple-zeta one, in PySCF (8 atoms): 39 s on 4 vCPUs (AMD EPYC)."]}